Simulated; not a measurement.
{"series": "The basal 90° Shockley partial, in its lowest form found, in wurtzite crystals", "what_changes": "the host", "about": "These values are gathered from the members' own records, and the series may have further members that aren't given here. A pair of members is compared in the methods that have both. The methods disagree on it if two put it in opposite orders, each by more than any stated margin, and it's otherwise too close to tell if one is within that margin. Signs are counted likewise. A percentage is null where the mean size is within the margin. Agreement between methods doesn't show that they're right.", "quantities": [{"quantity": "the excess energy in that array, in eV for each Å of line", "methods_and_checks": ["Plane-wave PAW DFT, on periodic arrays of dislocations 1 to 4 nm apart. r²SCAN relaxed the structures, and the other methods are single points. This kind of calculation missed its check against measurements. Only 4 of 11 HSE06 level depths were within a factor of 1.5 (median error 61%), and those of partials in CdTe, ZnSe and GaN, which charge each other in these cells, were 680–850% too deep. r²SCAN matched 9 of 11 imaged forms, no better than guessing, missing AlN's edge and GaN's mixed core. Two spacings in CdTe were 1% and 11% too wide. Energies and bond lengths are unchecked."], "members": [{"member": "AlN", "note": "A core is split or spread over 5 Å, so its parts lie nearer to the other dislocation than its middle does, and its energy depends on this cell more than a compact one's.", "r²SCAN": 1.575, "HSE06": 1.593, "dielectric-dependent r²SCAN hybrid": 1.644}, {"member": "GaN", "note": "A core is split or spread over 5 Å, so its parts lie nearer to the other dislocation than its middle does, and its energy depends on this cell more than a compact one's.", "r²SCAN": 1.238, "HSE06": 1.289, "dielectric-dependent r²SCAN hybrid": 1.305}, {"member": "ZnO", "note": "In r²SCAN this cell has little or no gap, so its energy and structure may depend on the few k-points along the line, and a hybrid's gap or moments there can be false. A core is split or spread over 6 Å, so its parts lie nearer to the other dislocation than its middle does, and its energy depends on this cell more than a compact one's. The DFT code warned of gap_may_close in HSE06 and the dielectric-dependent r²SCAN hybrid.", "r²SCAN": 0.737, "HSE06": 0.802, "dielectric-dependent r²SCAN hybrid": 0.834}, {"member": "InN", "note": "In r²SCAN this cell has little or no gap, so its energy and structure may depend on the few k-points along the line, and a hybrid's gap or moments there can be false. A core is split or spread over 6 Å, so its parts lie nearer to the other dislocation than its middle does, and its energy depends on this cell more than a compact one's. The DFT code warned of gap_may_close in HSE06.", "r²SCAN": 0.758, "HSE06": 0.779, "LAK": 0.791}], "agreement": {"margin": 0.005, "all methods": {"on_each_member's_sign": {"agree": 4, "disagree": 0}, "on_each_pair's_order": {"agree": 5, "disagree": 1}}, "HSE06 against r²SCAN": {"on_each_member's_sign": {"agree": 4, "disagree": 0}, "on_each_pair's_order": {"agree": 5, "disagree": 1}, "mean_difference": 0.0388, "mean_absolute_difference_as_percent_of_the_mean_size": 3.6, "mean_absolute_difference_in_changes_between_members_as_percent_of_their_mean_size": 5.7}, "dielectric-dependent r²SCAN hybrid against r²SCAN": {"on_each_member's_sign": {"agree": 3, "disagree": 0}, "on_each_pair's_order": {"agree": 3, "disagree": 0}, "mean_difference": 0.0777, "mean_absolute_difference_as_percent_of_the_mean_size": 6.6, "mean_absolute_difference_in_changes_between_members_as_percent_of_their_mean_size": 3.6}}}, {"quantity": "how far the array's Kohn–Sham gap lies below the crystal's, in eV", "methods_and_checks": ["Plane-wave PAW DFT, on periodic arrays of dislocations 1 to 4 nm apart. r²SCAN relaxed the structures, and the other methods are single points. This kind of calculation missed its check against measurements. Only 4 of 11 HSE06 level depths were within a factor of 1.5 (median error 61%), and those of partials in CdTe, ZnSe and GaN, which charge each other in these cells, were 680–850% too deep. r²SCAN matched 9 of 11 imaged forms, no better than guessing, missing AlN's edge and GaN's mixed core. Two spacings in CdTe were 1% and 11% too wide. Energies and bond lengths are unchecked."], "members": [{"member": "AlN", "note": "A core is split or spread over 5 Å, so its parts lie nearer to the other dislocation than its middle does, and its energy depends on this cell more than a compact one's.", "r²SCAN": 3.78, "HSE06": 3.75, "dielectric-dependent r²SCAN hybrid": 3.69}, {"member": "GaN", "note": "A core is split or spread over 5 Å, so its parts lie nearer to the other dislocation than its middle does, and its energy depends on this cell more than a compact one's.", "r²SCAN": 1.16, "HSE06": 1.26, "dielectric-dependent r²SCAN hybrid": 1.26}, {"member": "ZnO", "note": "In r²SCAN this cell has little or no gap, so its energy and structure may depend on the few k-points along the line, and a hybrid's gap or moments there can be false. A core is split or spread over 6 Å, so its parts lie nearer to the other dislocation than its middle does, and its energy depends on this cell more than a compact one's. The DFT code warned of gap_may_close in HSE06 and the dielectric-dependent r²SCAN hybrid.", "r²SCAN": 1.26, "HSE06": 2.54, "dielectric-dependent r²SCAN hybrid": 2.78}, {"member": "InN", "note": "In r²SCAN this cell has little or no gap, so its energy and structure may depend on the few k-points along the line, and a hybrid's gap or moments there can be false. A core is split or spread over 6 Å, so its parts lie nearer to the other dislocation than its middle does, and its energy depends on this cell more than a compact one's. The DFT code warned of gap_may_close in HSE06.", "r²SCAN": 0.04, "HSE06": 0.46, "LAK": 0.23}], "agreement": {"margin": 0.03, "all methods": {"on_each_member's_sign": {"agree": 4, "disagree": 0}, "on_each_pair's_order": {"agree": 6, "disagree": 0}}, "HSE06 against r²SCAN": {"on_each_member's_sign": {"agree": 4, "disagree": 0}, "on_each_pair's_order": {"agree": 6, "disagree": 0}, "mean_difference": 0.443, "mean_absolute_difference_as_percent_of_the_mean_size": 29.3, "mean_absolute_difference_in_changes_between_members_as_percent_of_their_mean_size": 37.5}, "dielectric-dependent r²SCAN hybrid against r²SCAN": {"on_each_member's_sign": {"agree": 3, "disagree": 0}, "on_each_pair's_order": {"agree": 3, "disagree": 0}, "mean_difference": 0.51, "mean_absolute_difference_as_percent_of_the_mean_size": 27.6, "mean_absolute_difference_in_changes_between_members_as_percent_of_their_mean_size": 61.5}}}]}